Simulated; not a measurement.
{"formula": "Ba2ScHO3", "space_group": "P4/nmm", "property": "Bader charges", "method": {"name": "r²SCAN, with Bader's analysis of the density", "program": "our DFT code", "known_error": "In our tests on over 100 crystals, our DFT code's and VASP's mean charges of an element differed by 0.01 e in the median, and by about 0.3 e at most, in perchlorates, where our DFT code's match a calculation with all the electrons."}, "notes": ["Sites are numbered by element in the order of the structure's list, and are given only where an element's atoms differ by 0.05 e or more.", "A Bader charge is not an oxidation state: in a salt it's usually smaller, and in an alloy it also counts how the atoms share the space.", "Our own script averages the atoms' charges, and gives any maximum of the density on a bond between two like atoms of a non-metal or metalloid to those atoms.", "The remaining notes are on the crystal's structure and ground state.", "The gap in r²SCAN is typically 20 to 30% too narrow, by our tests."], "structure": {"origin_choice": 2, "cell": {"a": 4.147, "c": 13.879}, "sites": [["Ba", "2c", 0.25, 0.25, 0.1024], ["Ba", "2c", 0.25, 0.25, 0.374], ["Sc", "2c", 0.25, 0.25, 0.7684], ["O", "2c", 0.25, 0.25, 0.9122], ["O", "4f", 0.75, 0.25, 0.2529], ["H", "2c", 0.25, 0.25, 0.5832]], "relaxed_in": "r²SCAN", "starting_structure": "a guess, made by putting other elements into another crystal's structure, and relaxing or resizing it with learned potentials"}, "values": {"mean_charges_e": {"Ba": 1.5, "Sc": 2.01, "O": -1.42, "H": -0.74}, "charges_of_unlike_sites_e": {"Ba1": 1.53, "Ba2": 1.48}, "mean_basin_volumes_Å3": {"Ba": 25.4, "Sc": 8.7, "O": 14.8, "H": 15.6}}, "ground_state": {"method": "r²SCAN", "program": "our DFT code", "energy_above_hull_meV_per_atom": 0, "magnetic_order": "none"}, "run_times": {"this_property": ["Our DFT code, r²SCAN single point with Bader charges (14 atoms, 243 k-points): 20 s on 4 vCPUs (Intel Xeon)."]}}